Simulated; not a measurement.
{"property": "wetting of a surface by a metal: the energies of its first pseudomorphic layers", "metal": "Ag", "substrate": "bare ZrN(100)", "series": ["Whole layers on bare ZrN(100), by the metal", "Whole layers of Ag, by the substrate"], "slab": "The slab was cut from the bulk crystal, with 8 atomic layers. The lowest 2 are held at the bulk's places. Its cell has 16 atoms. ", "method": "Plane-wave PAW DFT, with a dipole correction, a 15×15 k-mesh and 0.15 eV of Gaussian smearing, from which the energies are extrapolated to none. r²SCAN+rVV10 (cutoff 510 eV) chose the structures. PBEsol (510 eV), rev-vdW-DF2 (510 eV) and RPBE (510 eV) relaxed those again wherever they give a value, with no wider search. All are on r²SCAN+rVV10's lattice. In the DFT code each final energy had a search for lower electronic states with collinear spins, which doesn't try every magnetic order. There is no spin–orbit, zero-point or thermal term, and no vibrations were calculated. The free atom is in each method's lowest state, which needn't be the real atom's.", "search": "Each layer has one atom in the face's smallest cell. It was relaxed from several symmetric places on each of the lowest stacks so far. Each method then relaxed the best again from a shifted start with no symmetry, while the other places may be saddles. The face's smallest cell allows nothing with a longer period, such as a slightly denser or looser layer, a dislocation, a ripple, or an alloy or antiferromagnetic order within a layer, any of which could lie lower. The clean face is unreconstructed too, which favours wetting where the real one reconstructs.", "definitions": "A layer's energy is the best stack's with it less the best without it, for each atom, over the unstrained bulk metal. If the first is negative, a whole layer is lower than large islands on this bare surface, so the metal wets it in equilibrium. If it's positive, this pseudomorphic layer alone doesn't wet.", "known_errors": "This method missed our own mark against measurements. In r²SCAN+rVV10 the first layer's sign gave the observed growth in 29 of 35 pairs, and wrongly said 'wets' in 1 and 'does not wet' in 5, while guessing that metals alone are wetted gets 29. Most of the latter misses are cobalt's. Real growth needn't be in equilibrium, and no nitride or carbide was among those pairs. On twelve of their own faces, metals' layers, which should be zero, were within 0.04 eV of it (about 1% of their cohesive energies). The smallest cell can hold a layer that isn't stable. ", "layers'_energies_over_the_bulk_metal_eV": {"layer 1": {"r²SCAN+rVV10": 0.67, "PBEsol": 0.72, "rev-vdW-DF2": 0.56, "RPBE": 0.45}, "layer 2": {"r²SCAN+rVV10": -0.05, "PBEsol": -0.12, "rev-vdW-DF2": -0.05, "RPBE": 0.01}, "layer 3": {"r²SCAN+rVV10": -0.06, "PBEsol": -0.02, "rev-vdW-DF2": -0.05, "RPBE": -0.06}}, "agreement_on_the_sign": {"layer 1": "all 4 methods agree", "layer 2": "too close to tell, as a value is within 0.04 eV of zero", "layer 3": "too close to tell, as a value is within 0.04 eV of zero"}, "first_layer's_change_of_the_surface_energy_J_per_m2": {"r²SCAN+rVV10": 1.02, "PBEsol": 1.11, "rev-vdW-DF2": 0.85, "RPBE": 0.69}, "first_layer's_binding_against_free_atoms_eV": {"r²SCAN+rVV10": 2.5, "PBEsol": 2.36, "rev-vdW-DF2": 2.21, "RPBE": 1.56}, "free_atom's_unpaired_electrons": {"r²SCAN+rVV10": 1.0, "PBEsol": 1.0, "rev-vdW-DF2": 1.0, "RPBE": 1.0}, "bulk_metal_cohesive_energy_eV": {"r²SCAN+rVV10": 3.17, "PBEsol": 3.09, "rev-vdW-DF2": 2.77, "RPBE": 2.02}, "in_r²SCAN+rVV10": {"surface_cell_ang": [[2.693, -1.795], [1.795, 2.693]], "bulk_metal": "fcc, with a = 4.077 Å", "principal_strains_of_the_layers_percent": {"against its own fcc (100)": [12.3, 12.3], "against bcc (100) at the same volume per atom": [0.0, 0.0]}, "clean_slab": {"work_function_eV": 2.23}, "with 1 layer": {"neighbours_beneath_from_the_first_layer_up": ["1 N at 2.50 Å, and straight above N at a depth of 2.50 Å"], "top_layer's_other_places_over_this_one_eV": {"2 Zr at 3.07 Å and 2 N at 3.16 Å": 0.07, "1 Zr at 2.88 Å, and straight above Zr at a depth of 2.88 Å": 0.18}, "bader_charges_from_the_first_layer_up_e": [-0.2], "Hirshfeld_moments_from_the_first_layer_up_muB": [0.0], "top_layer's_d_band_centre_within_-10_to_8_eV_of_the_Fermi_level_eV": -3.91, "work_function_eV": 4.73, "atoms_ang": ["Zr 0.000 0.000 2.000", "N 2.244 0.449 2.000", "N 0.000 0.000 4.289", "Zr 2.244 0.449 4.289", "Zr 0.000 0.000 6.588", "N 2.244 0.449 6.583", "N 0.000 0.000 8.853", "Zr 2.244 0.449 8.878", "Zr 0.000 0.000 11.138", "N 2.244 0.449 11.186", "N 0.000 0.000 13.406", "Zr 2.244 0.449 13.470", "Zr 0.000 0.000 15.722", "N 2.244 0.449 15.828", "Zr 2.244 0.449 18.066", "N 0.000 0.000 17.936", "Ag 0.000 0.000 20.433"]}, "with 2 layers": {"neighbours_beneath_from_the_first_layer_up": ["1 N at 2.34 Å, and straight above N at a depth of 2.34 Å", "4 Ag at 2.75 Å, and straight above Zr at a depth of 3.81 Å"], "bader_charges_from_the_first_layer_up_e": [-0.13, -0.03], "Hirshfeld_moments_from_the_first_layer_up_muB": [0.0, 0.0], "top_layer's_d_band_centre_within_-10_to_8_eV_of_the_Fermi_level_eV": -4.36, "work_function_eV": 3.95, "atoms_ang": ["Zr 0.000 0.000 2.000", "N 2.244 0.449 2.000", "N 0.000 0.000 4.289", "Zr 2.244 0.449 4.289", "Zr 0.000 0.000 6.578", "N 2.244 0.449 6.590", "N 0.000 0.000 8.850", "Zr 2.244 0.449 8.882", "Zr 0.000 0.000 11.144", "N 2.244 0.449 11.170", "N 0.000 0.000 13.424", "Zr 2.244 0.449 13.443", "Zr 0.000 0.000 15.709", "N 2.244 0.449 15.788", "Zr 2.244 0.449 18.009", "N 0.000 0.000 17.957", "Ag 0.000 0.000 20.299", "Ag 2.244 0.449 21.817"]}, "with 3 layers": {"neighbours_beneath_from_the_first_layer_up": ["1 N at 2.35 Å, and straight above N at a depth of 2.35 Å", "4 Ag at 2.79 Å, and straight above Zr at a depth of 3.85 Å", "4 Ag at 2.80 Å and 1 Ag at 3.21 Å, and straight above Ag at a depth of 3.21 Å"], "bader_charges_from_the_first_layer_up_e": [-0.16, -0.01, -0.02], "Hirshfeld_moments_from_the_first_layer_up_muB": [0.0, 0.0, 0.0], "top_layer's_d_band_centre_within_-10_to_8_eV_of_the_Fermi_level_eV": -4.18, "work_function_eV": 4.14, "atoms_ang": ["Zr 0.000 0.000 2.000", "N 2.244 0.449 2.000", "N 0.000 0.000 4.289", "Zr 2.244 0.449 4.289", "Zr 0.000 0.000 6.583", "N 2.244 0.449 6.586", "N 0.000 0.000 8.854", "Zr 2.244 0.449 8.879", "Zr 0.000 0.000 11.146", "N 2.244 0.449 11.170", "N 0.000 0.000 13.422", "Zr 2.244 0.449 13.446", "Zr 0.000 0.000 15.710", "N 2.244 0.448 15.801", "Zr 2.244 0.448 18.040", "N 0.000 0.000 17.944", "Ag -0.001 -0.001 20.298", "Ag 2.243 0.448 21.891", "Ag 4.488 0.896 23.505"]}}, "run_times": ["r²SCAN+rVV10 relaxation of a clean slab (16 atoms): 335 s on 16 vCPUs (Intel Xeon).", "r²SCAN+rVV10 relaxation of whole layers, with the search for lower states, in the DFT code, 11 runs (17 to 19 atoms): 99 to 613 s each on 16 vCPUs (AMD EPYC, Intel Xeon).", "r²SCAN+rVV10 relaxation of whole layers from a shifted start, with no symmetry, in the DFT code, 7 runs (17 to 19 atoms): 81 to 228 s each on 16 vCPUs (AMD EPYC, Intel Xeon).", "PBEsol relaxation of a clean slab (16 atoms): 60 s on 16 vCPUs (Intel Xeon).", "PBEsol relaxation of whole layers, with the search for lower states, in the DFT code, 3 runs (17 to 19 atoms): 80 to 234 s each on 16 vCPUs (AMD EPYC, Intel Xeon).", "PBEsol relaxation of whole layers from a shifted start, with no symmetry, in the DFT code, 3 runs (17 to 19 atoms): 56 to 134 s each on 16 vCPUs (AMD EPYC, Intel Xeon).", "rev-vdW-DF2 relaxation of a clean slab (16 atoms): 21 s on 16 vCPUs (AMD EPYC).", "rev-vdW-DF2 relaxation of whole layers, with the search for lower states, in the DFT code, 3 runs (17 to 19 atoms): 86 to 164 s each on 16 vCPUs (AMD EPYC, Intel Xeon).", "rev-vdW-DF2 relaxation of whole layers from a shifted start, with no symmetry, in the DFT code, 3 runs (17 to 19 atoms): 73 to 104 s each on 16 vCPUs (AMD EPYC, Intel Xeon).", "RPBE relaxation of a clean slab (16 atoms): 52 s on 16 vCPUs (Intel Xeon).", "RPBE relaxation of whole layers, with the search for lower states, in the DFT code, 3 runs (17 to 19 atoms): 53 to 181 s each on 16 vCPUs (AMD EPYC).", "RPBE relaxation of whole layers from a shifted start, with no symmetry, in the DFT code, 3 runs (17 to 19 atoms): 79 to 335 s each on 16 vCPUs (AMD EPYC, Intel Xeon).", "r²SCAN+rVV10 single point of a clean slab, with the search for lower states, in the DFT code (16 atoms): 161 s on 16 vCPUs (AMD EPYC).", "r²SCAN+rVV10 states of a free atom in the DFT code (1 atoms): 31 s on 8 vCPUs (AMD EPYC).", "r²SCAN+rVV10 relaxation of a bulk metal in the DFT code (1 atoms): 9 s on 8 vCPUs (AMD EPYC).", "PBEsol single point of a clean slab, with the search for lower states, in the DFT code (16 atoms): 219 s on 16 vCPUs (Intel Xeon).", "PBEsol states of a free atom in the DFT code (1 atoms): 12 s on 8 vCPUs (AMD EPYC).", "PBEsol relaxation of a bulk metal in the DFT code (1 atoms): 8 s on 8 vCPUs (AMD EPYC).", "rev-vdW-DF2 single point of a clean slab, with the search for lower states, in the DFT code (16 atoms): 340 s on 16 vCPUs (Intel Xeon).", "rev-vdW-DF2 states of a free atom in the DFT code (1 atoms): 23 s on 8 vCPUs (AMD EPYC).", "rev-vdW-DF2 relaxation of a bulk metal in the DFT code (1 atoms): 9 s on 8 vCPUs (AMD EPYC).", "RPBE single point of a clean slab, with the search for lower states, in the DFT code (16 atoms): 247 s on 16 vCPUs (Intel Xeon).", "RPBE states of a free atom in the DFT code (1 atoms): 11 s on 8 vCPUs (AMD EPYC).", "RPBE relaxation of a bulk metal in the DFT code (1 atoms): 8 s on 8 vCPUs (AMD EPYC)."]}